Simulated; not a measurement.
{"material": "P-4m2 AlInP₂(001) [zincblende (100)] on Pnma LaYO₃(100)", "family": "junctions of semiconductors and insulators", "design": {"substrate": "LaYO3", "film": "AlInP2", "fit": 1}, "method": "One abrupt interface between two stoichiometric slabs in vacuum, at 0 K, with the film strained to the substrate. Indices are on the axes of each space group's standard setting. Each crystal was relaxed beforehand in r²SCAN+rVV10 in VASP. The learned potential PET-MAD ranked its faces and endings, and with D3 chose the arrangement, and but for magnetic metals and some other magnets set the film's thinning and inner displacements and each slab's far face, which DFT holds as they are. r²SCAN+rVV10 in our DFT code (PAW, 480 eV, dipole correction) relaxed up to 6 Å on each side of the interface, and the same atoms of each slab alone, for up to three pairs of endings. The values are those of the pair with the highest work of separation less the cost of its two cuts, which is the potential's less what the bare slabs gain in DFT. Band edges are those of the unstrained bulk crystals in HSE06, plus any spin–orbit shift from r²SCAN in VASP, lined up by the atoms' potentials in each slab's middle, and followed to the interface along any field there.", "check_against_measurements": {"summary": "The valence offsets were compared with published measurements on 103 pairs, whatever face was measured, and the conduction offsets on 40, many of them derived from measured gaps. They were 0.91 and 0.93 eV off (root mean square). Half of the valence offsets were within 0.38 eV, but 19 missed by over 1 eV, and the worst by 3.9 eV. Sorted afterwards, those with a face that is said to be made neutral by a partly filled plane, or with a warning of a field, did no better than predicting no change, and those with a gap of over 6 eV were about 1.2 eV off. The work and the dipole are unchecked. About a fifth of the library was added after this comparison: most of its magnets, ordered alloys and semimetals, every crystal of over 24 atoms, and those with Pr, Nd or a noble gas.", "properties": {"valence offset": {"bar": "missed, with a mean error in a change of 0.92 eV, against a bar of 0.35 and 1.76 for predicting no change", "least_change_taken_as_resolved": "0.95 eV"}, "conduction offset": {"bar": "missed, with a mean error in a change of 0.70 eV, against a bar of 0.35 and 1.42 for predicting no change", "least_change_taken_as_resolved": "0.95 eV"}}}, "warnings": ["Under this face, AlInP₂'s ordered cell has planes with unlike shares of In and Al, where a random alloy's are alike. So its bare levels and the values belong to this ordering and ending, and needn't be the alloy's.", "AlInP₂ is a small ordered cell, which stands for a crystal whose mixed atoms are usually disordered. Its gap and band edges may differ from a random one's by a few tenths of an eV.", "Nothing tests how far the two crystals would react in time, or whether this interface could be grown. Other faces, endings or oxygen contents can give very different values."], "caution": "Some of these results are doubtful; see the notes after them.", "substrate": {"formula": "LaYO3", "space_group": "Pnma", "lattice_lengths_A": [6.075, 8.487, 5.868], "face": "(100)", "cells_in_the_ending": 1, "outer_planes_before_relaxing": "O₂, LaO at 0.8 Å, Y₂ at 1.2 Å, LaO at 1.5 Å", "on_the_relaxed_bare_face": "each element's outermost atom lies at a depth of 0.0 Å for O, 0.7 Å for La and 0.8 Å for Y", "hse06_gap_eV": 6.36, "r2scan_rvv10_gap_without_spin_orbit_coupling_eV": 4.99, "spin_orbit_coupling_included": true, "bare_ionisation_energy_eV": 6.53, "bare_electron_affinity_eV": 0.17}, "film": {"formula": "AlInP2", "space_group": "P-4m2", "lattice_lengths_A": [4.0, 4.0, 5.688], "face": "(001)", "cells_in_the_ending": 2, "outer_planes_before_relaxing": "In, P₂ at 1.5 Å, Al₂ at 2.8 Å", "on_the_relaxed_bare_face": "each element's outermost atom lies at a depth of 0.0 Å for In, 0.3 Å for P and 1.6 Å for Al", "note": "The lattice lengths are the unstrained crystal's, and the bare levels the strained film's.", "hse06_gap_eV": 2.19, "r2scan_rvv10_gap_without_spin_orbit_coupling_eV": 1.84, "spin_orbit_coupling_included": true, "bare_ionisation_energy_eV": 5.37, "bare_electron_affinity_eV": 3.18}, "fit": "6 cells of AlInP₂(001) on 2 of LaYO₃(100), with [1-10] along [001], in 99.6 Å² and 216 atoms; the film is strained by +3.7% and +0.0% in the plane and −2.0% along its normal", "values": {"valence_offset_eV": 2.35, "conduction_offset_eV": -1.82, "work_of_separation_J_per_m2": 0.95, "shortest_distance_across_A": 2.11, "interface_dipole_eV": 1.19, "alignment": "straddling (type I), with the lower conduction edge in AlInP₂ and the higher valence edge in AlInP₂"}, "standard_errors": {}, "definitions": {"valence_offset_eV": "The film's valence edge less the substrate's.", "conduction_offset_eV": "The film's conduction edge less the substrate's.", "work_of_separation_J_per_m2": "The energy to part the interface into two relaxed slabs, with the film still strained.", "shortest_distance_across_A": "The shortest distance between an atom of the substrate and one of the film.", "interface_dipole_eV": "How far joining raises the film's levels against the substrate's, from where a common vacuum level puts them."}, "search": ["the learned potential PET-MAD, with D3's dispersion, relaxed 32 placings, and has a work of separation of 1.03 J/m² for this one", "LaYO₃ ends, before relaxing and in one cell of its face, in O₂, LaO at 0.8 Å, Y₂ at 1.2 Å, LaO at 1.5 Å", "AlInP₂(001) is made neutral by a partly filled outer plane, and ends, before relaxing and in 2 cells of its face, in In, P₂ at 1.5 Å, Al₂ at 2.8 Å", "AlInP₂'s indices are on its ordered cell's axes, and its (001) is the (100) face of its parent zincblende"], "other_endings": [], "bonding": "shortest distance across 2.11 Å (In–O, the film's atom first); contacts within 1.17 times their covalent radii and 0.7 Å of both atoms' shortest: In–O 3.0 per nm² at 2.11–2.15 Å, P–Y 2.0 per nm² at 3.27–3.34 Å, P–La 2.0 per nm² at 3.27–3.65 Å", "structure": {"cell_A": [[5.868, 0.0, 0.0], [0.0, 16.974, 0.0], [0.0, 0.0, 53.76]], "symbols": "O O O La Y Y La O O O O O O La Y Y La O O O O O O La Y Y La O O O O O O La Y Y La O O O O O O La Y Y La O O O O O O La Y Y La O O O O O O La Y Y La O O O O O O La Y Y La O O O O O O La Y Y La O O O O O O La Y Y La O O O O O O La Y Y La O O O O O O La Y Y La O O O In P P Al Al P P In In P P Al Al P P In In P P Al Al P P In In P P Al Al P P In In P P Al Al P P In In P P Al Al P P In In P P Al Al P P In In P P Al Al P P In In P P Al Al P P In In P P Al Al P P In In P P Al Al P P In In P P Al Al P P In", "substrate_atoms": 120, "positions_from_the_learned_potential_A": [[5.12, 4.11, 7.42], [5.12, 0.13, 7.42], [2.28, 2.12, 7.88], [5.82, 6.36, 8.07], [3.1, 0.1, 8.28], [3.1, 4.14, 8.28], [0.06, 2.12, 8.37], [3.57, 6.36, 8.49], [1.27, 4.88, 9.44], [1.27, 7.86, 9.44], [4.01, 3.69, 10.15], [4.01, 0.55, 10.15], [0.77, 2.12, 10.83], [2.8, 6.37, 10.91], [0.03, 0.01, 11.23], [0.03, 4.23, 11.23], [3.02, 2.12, 11.59], [5.15, 6.37, 11.53], [1.81, 4.83, 12.44], [1.81, 7.9, 12.44], [4.74, 3.66, 13.12], [4.74, 0.59, 13.12], [2.17, 2.12, 13.93], [0.09, 6.37, 13.99], [2.93, 0.0, 14.3], [2.93, 4.24, 14.3], [5.77, 2.12, 14.6], [3.7, 6.37, 14.66], [1.13, 4.83, 15.47], [1.13, 7.9, 15.47], [4.06, 3.66, 16.16], [4.06, 0.59, 16.16], [0.76, 2.12, 16.97], [2.84, 6.37, 17.03], [0.0, 0.0, 17.33], [0.0, 4.24, 17.33], [3.03, 2.12, 17.64], [5.1, 6.37, 17.7], [1.81, 4.83, 18.51], [1.81, 7.9, 18.51], [4.74, 3.66, 19.19], [4.74, 0.59, 19.19], [2.23, 2.1, 20.16], [0.06, 6.32, 20.08], [2.99, 16.95, 20.39], [2.94, 4.24, 20.32], [5.75, 2.17, 20.75], [3.64, 6.38, 20.61], [1.11, 4.78, 21.53], [1.01, 7.98, 21.45], [4.26, 3.71, 22.11], [4.29, 0.6, 22.18], [0.63, 2.16, 23.19], [2.9, 6.31, 22.93], [0.17, 16.93, 23.48], [0.12, 4.36, 23.56], [2.95, 2.31, 23.42], [5.11, 6.36, 23.45], [2.22, 4.49, 24.07], [1.9, 8.08, 24.25], [5.12, 12.59, 7.42], [5.12, 8.62, 7.42], [2.28, 10.61, 7.88], [5.82, 14.85, 8.07], [3.1, 8.58, 8.28], [3.1, 12.63, 8.28], [0.06, 10.61, 8.37], [3.57, 14.85, 8.49], [1.27, 13.36, 9.44], [1.27, 16.34, 9.44], [4.01, 12.18, 10.15], [4.01, 9.03, 10.15], [0.77, 10.61, 10.83], [2.8, 14.85, 10.91], [0.03, 8.5, 11.23], [0.03, 12.72, 11.23], [3.02, 10.61, 11.59], [5.15, 14.85, 11.53], [1.81, 13.32, 12.44], [1.81, 16.39, 12.44], [4.74, 12.14, 13.12], [4.74, 9.07, 13.12], [2.17, 10.61, 13.93], [0.09, 14.85, 13.99], [2.93, 8.49, 14.3], [2.93, 12.73, 14.3], [5.77, 10.61, 14.6], [3.7, 14.85, 14.66], [1.13, 13.32, 15.47], [1.13, 16.39, 15.47], [4.06, 12.14, 16.16], [4.06, 9.07, 16.16], [0.76, 10.61, 16.97], [2.84, 14.85, 17.03], [0.0, 8.49, 17.33], [0.0, 12.73, 17.33], [3.03, 10.61, 17.64], [5.1, 14.85, 17.7], [1.81, 13.32, 18.51], [1.81, 16.39, 18.51], [4.74, 12.14, 19.19], [4.74, 9.07, 19.19], [2.19, 10.61, 19.99], [0.1, 14.85, 20.1], [2.91, 8.51, 20.33], [2.95, 12.71, 20.42], [5.78, 10.62, 20.65], [3.7, 14.81, 20.83], [0.96, 13.12, 21.4], [1.24, 16.33, 21.68], [4.1, 11.98, 22.27], [3.97, 9.03, 22.28], [0.7, 10.54, 23.01], [3.05, 14.96, 23.25], [5.83, 8.38, 23.31], [0.06, 12.74, 23.32], [2.84, 10.48, 23.69], [5.27, 14.83, 23.54], [2.13, 12.91, 24.14], [2.35, 0.02, 24.31], [4.94, 4.19, 46.34], [3.26, 0.19, 46.07], [0.76, 2.55, 46.07], [2.02, 4.2, 44.75], [4.95, 1.36, 44.73], [3.49, 2.8, 43.45], [0.54, 16.91, 43.45], [4.95, 4.2, 41.93], [2.01, 1.37, 41.93], [3.48, 16.93, 40.41], [0.55, 2.78, 40.41], [2.02, 4.19, 39.15], [4.95, 1.36, 39.15], [3.48, 2.78, 37.88], [0.55, 16.93, 37.88], [4.95, 4.2, 36.36], [2.01, 1.37, 36.36], [3.48, 16.93, 34.84], [0.55, 2.78, 34.84], [2.02, 4.19, 33.57], [4.95, 1.36, 33.57], [3.48, 2.78, 32.31], [0.55, 16.93, 32.31], [4.95, 4.2, 30.74], [1.98, 1.41, 30.82], [3.42, 0.0, 29.33], [0.58, 2.77, 29.23], [2.03, 4.16, 27.87], [4.96, 1.33, 28.01], [3.68, 2.81, 26.56], [0.19, 16.58, 26.77], [2.17, 0.89, 26.27], [4.94, 15.51, 46.34], [3.26, 11.51, 46.07], [0.76, 13.86, 46.07], [2.02, 15.51, 44.75], [4.95, 12.68, 44.73], [3.49, 14.11, 43.45], [0.54, 11.25, 43.45], [4.95, 15.51, 41.93], [2.01, 12.68, 41.93], [3.48, 11.27, 40.41], [0.55, 14.1, 40.41], [2.02, 15.51, 39.15], [4.95, 12.68, 39.15], [3.48, 14.1, 37.88], [0.55, 11.27, 37.88], [4.95, 15.51, 36.36], [2.01, 12.68, 36.36], [3.48, 11.27, 34.84], [0.55, 14.1, 34.84], [2.02, 15.51, 33.57], [4.95, 12.68, 33.57], [3.48, 14.1, 32.31], [0.55, 11.27, 32.31], [4.92, 15.53, 30.79], [2.03, 12.67, 30.84], [3.47, 11.31, 29.27], [0.54, 14.04, 29.35], [1.97, 15.48, 28.13], [4.93, 12.72, 28.0], [3.72, 14.46, 26.79], [0.33, 11.14, 26.59], [1.99, 12.88, 26.27], [4.94, 9.85, 46.34], [3.26, 5.85, 46.07], [0.76, 8.2, 46.07], [2.02, 9.85, 44.75], [4.95, 7.02, 44.73], [3.49, 8.45, 43.45], [0.54, 5.59, 43.45], [4.95, 9.85, 41.93], [2.01, 7.02, 41.93], [3.48, 5.61, 40.41], [0.55, 8.44, 40.41], [2.02, 9.85, 39.15], [4.95, 7.02, 39.15], [3.48, 8.44, 37.88], [0.55, 5.61, 37.88], [4.95, 9.85, 36.36], [2.01, 7.02, 36.36], [3.48, 5.61, 34.84], [0.55, 8.44, 34.84], [2.02, 9.85, 33.57], [4.95, 7.02, 33.57], [3.48, 8.44, 32.31], [0.55, 5.61, 32.31], [4.96, 9.85, 30.75], [2.04, 7.0, 30.78], [3.47, 5.61, 29.2], [0.61, 8.43, 29.25], [2.03, 9.91, 27.97], [4.98, 7.02, 27.98], [3.81, 8.73, 26.7], [0.38, 5.44, 26.64], [1.99, 7.21, 26.16]], "relaxed_positions_A": [[5.12, 4.11, 7.42], [5.12, 0.13, 7.42], [2.28, 2.12, 7.88], [5.82, 6.36, 8.07], [3.1, 0.1, 8.28], [3.1, 4.14, 8.28], [0.06, 2.12, 8.37], [3.57, 6.36, 8.49], [1.27, 4.88, 9.44], [1.27, 7.86, 9.44], [4.01, 3.69, 10.15], [4.01, 0.55, 10.15], [0.77, 2.12, 10.83], [2.8, 6.37, 10.91], [0.03, 0.01, 11.23], [0.03, 4.23, 11.23], [3.02, 2.12, 11.59], [5.15, 6.37, 11.53], [1.81, 4.83, 12.44], [1.81, 7.9, 12.44], [4.74, 3.66, 13.12], [4.74, 0.59, 13.12], [2.17, 2.12, 13.93], [0.09, 6.37, 13.99], [2.93, 0.0, 14.3], [2.93, 4.24, 14.3], [5.77, 2.12, 14.6], [3.7, 6.37, 14.66], [1.13, 4.83, 15.47], [1.13, 7.9, 15.47], [4.06, 3.66, 16.16], [4.06, 0.59, 16.16], [0.76, 2.12, 16.97], [2.84, 6.37, 17.03], [0.0, 0.0, 17.33], [0.0, 4.24, 17.33], [3.03, 2.12, 17.64], [5.1, 6.37, 17.7], [1.81, 4.83, 18.51], [1.81, 7.9, 18.51], [4.74, 3.66, 19.19], [4.74, 0.59, 19.19], [2.23, 2.1, 20.18], [0.06, 6.32, 20.08], [2.98, 16.96, 20.39], [2.94, 4.24, 20.31], [5.75, 2.17, 20.76], [3.63, 6.38, 20.59], [1.13, 4.76, 21.54], [1.02, 7.98, 21.45], [4.26, 3.73, 22.11], [4.29, 0.59, 22.18], [0.62, 2.16, 23.22], [2.91, 6.3, 22.91], [0.17, 16.93, 23.48], [0.12, 4.37, 23.57], [2.94, 2.31, 23.4], [5.13, 6.36, 23.42], [2.22, 4.51, 24.1], [1.91, 8.07, 24.25], [5.12, 12.59, 7.42], [5.12, 8.62, 7.42], [2.28, 10.61, 7.88], [5.82, 14.85, 8.07], [3.1, 8.58, 8.28], [3.1, 12.63, 8.28], [0.06, 10.61, 8.37], [3.57, 14.85, 8.49], [1.27, 13.36, 9.44], [1.27, 16.34, 9.44], [4.01, 12.18, 10.15], [4.01, 9.03, 10.15], [0.77, 10.61, 10.83], [2.8, 14.85, 10.91], [0.03, 8.5, 11.23], [0.03, 12.72, 11.23], [3.02, 10.61, 11.59], [5.15, 14.85, 11.53], [1.81, 13.32, 12.44], [1.81, 16.39, 12.44], [4.74, 12.14, 13.12], [4.74, 9.07, 13.12], [2.17, 10.61, 13.93], [0.09, 14.85, 13.99], [2.93, 8.49, 14.3], [2.93, 12.73, 14.3], [5.77, 10.61, 14.6], [3.7, 14.85, 14.66], [1.13, 13.32, 15.47], [1.13, 16.39, 15.47], [4.06, 12.14, 16.16], [4.06, 9.07, 16.16], [0.76, 10.61, 16.97], [2.84, 14.85, 17.03], [0.0, 8.49, 17.33], [0.0, 12.73, 17.33], [3.03, 10.61, 17.64], [5.1, 14.85, 17.7], [1.81, 13.32, 18.51], [1.81, 16.39, 18.51], [4.74, 12.14, 19.19], [4.74, 9.07, 19.19], [2.19, 10.61, 20.01], [0.1, 14.86, 20.09], [2.92, 8.51, 20.33], [2.95, 12.71, 20.41], [5.78, 10.61, 20.65], [3.69, 14.82, 20.8], [0.99, 13.14, 21.41], [1.23, 16.36, 21.66], [4.1, 12.01, 22.26], [3.99, 9.04, 22.26], [0.7, 10.55, 23.03], [3.04, 14.96, 23.22], [5.85, 8.38, 23.32], [0.06, 12.75, 23.31], [2.85, 10.48, 23.68], [5.27, 14.84, 23.54], [2.12, 12.93, 24.16], [2.35, 0.0, 24.3], [4.94, 4.19, 46.38], [3.26, 0.19, 46.11], [0.76, 2.55, 46.11], [2.01, 4.2, 44.78], [4.95, 1.37, 44.76], [3.49, 2.8, 43.48], [0.54, 16.91, 43.48], [4.95, 4.2, 41.97], [2.01, 1.37, 41.97], [3.48, 16.93, 40.45], [0.54, 2.78, 40.45], [2.01, 4.2, 39.18], [4.95, 1.37, 39.18], [3.48, 2.78, 37.91], [0.55, 16.93, 37.91], [4.95, 4.2, 36.39], [2.01, 1.37, 36.39], [3.48, 16.93, 34.87], [0.54, 2.78, 34.87], [2.01, 4.2, 33.61], [4.95, 1.37, 33.61], [3.48, 2.78, 32.34], [0.55, 16.93, 32.34], [4.95, 4.2, 30.77], [1.97, 1.41, 30.85], [3.43, 0.0, 29.35], [0.57, 2.77, 29.25], [2.02, 4.15, 27.88], [4.95, 1.34, 28.02], [3.67, 2.8, 26.56], [0.21, 16.57, 26.81], [2.19, 0.85, 26.26], [4.94, 15.51, 46.38], [3.26, 11.51, 46.11], [0.76, 13.86, 46.11], [2.01, 15.51, 44.78], [4.95, 12.68, 44.76], [3.49, 14.11, 43.48], [0.54, 11.25, 43.48], [4.95, 15.51, 41.97], [2.01, 12.68, 41.97], [3.48, 11.27, 40.45], [0.54, 14.1, 40.45], [2.01, 15.51, 39.18], [4.95, 12.68, 39.18], [3.48, 14.1, 37.91], [0.55, 11.27, 37.91], [4.95, 15.51, 36.39], [2.01, 12.68, 36.39], [3.48, 11.27, 34.87], [0.54, 14.1, 34.87], [2.01, 15.51, 33.61], [4.95, 12.68, 33.61], [3.48, 14.1, 32.34], [0.55, 11.27, 32.34], [4.92, 15.53, 30.83], [2.03, 12.67, 30.86], [3.47, 11.3, 29.3], [0.53, 14.05, 29.39], [1.97, 15.48, 28.17], [4.93, 12.72, 28.04], [3.71, 14.45, 26.84], [0.32, 11.14, 26.63], [1.97, 12.9, 26.28], [4.94, 9.85, 46.38], [3.26, 5.85, 46.11], [0.76, 8.21, 46.11], [2.01, 9.85, 44.78], [4.95, 7.02, 44.76], [3.49, 8.46, 43.48], [0.54, 5.6, 43.48], [4.95, 9.86, 41.97], [2.01, 7.03, 41.97], [3.48, 5.61, 40.45], [0.54, 8.44, 40.45], [2.01, 9.85, 39.18], [4.95, 7.02, 39.18], [3.48, 8.44, 37.91], [0.55, 5.61, 37.91], [4.95, 9.86, 36.39], [2.01, 7.03, 36.39], [3.48, 5.61, 34.87], [0.54, 8.44, 34.87], [2.01, 9.85, 33.61], [4.95, 7.02, 33.61], [3.48, 8.44, 32.34], [0.55, 5.61, 32.34], [4.96, 9.84, 30.79], [2.04, 7.0, 30.81], [3.46, 5.59, 29.23], [0.6, 8.43, 29.27], [2.03, 9.9, 27.99], [4.98, 7.02, 28.01], [3.79, 8.72, 26.73], [0.36, 5.43, 26.66], [2.0, 7.17, 26.16]], "largest_force_eV_per_A": 0.072}, "notes_on_the_results": {"warnings": ["AlInP₂'s bare levels, and so the dipole, are those of its partly filled plane, and may be far from a real surface's. So may the line-up, where the crystals hardly bond."]}, "run_times": ["structure search with the learned potential PET-MAD and D3 (216 atoms): 509 s on 16 vCPUs (AMD EPYC).", "r²SCAN+rVV10 potentials and edges of a bulk crystal in our DFT code, 2 runs (4 to 20 atoms): 5 to 8 s each on 16 vCPUs (AMD EPYC).", "HSE06 band edges of a bulk crystal in our DFT code (20 atoms): 29 s on 60 vCPUs (AMD EPYC).", "HSE06 band edges of a bulk crystal in our DFT code (4 atoms): 7 s on 16 vCPUs (AMD EPYC).", "r²SCAN+rVV10 relaxation of a slab in our DFT code, 3 runs (96 to 216 atoms): 84 to 764 s each on 16 vCPUs (AMD EPYC).", "r²SCAN+rVV10 single point of a slab in our DFT code, 3 runs (96 to 216 atoms): 37 to 506 s each on 16 vCPUs (AMD EPYC, Intel Xeon)."]}